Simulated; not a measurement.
{"material": "Pnnm In₄Te₃(010) on P-4m2 CdZnTe₂(100) [zincblende (110)]", "family": "junctions of semiconductors and insulators", "design": {"substrate": "CdZnTe2", "film": "In4Te3", "fit": 1}, "method": "One abrupt interface between two stoichiometric slabs in vacuum, at 0 K, with the film strained to the substrate. Indices are on the axes of each space group's standard setting. Each crystal was relaxed beforehand in r²SCAN+rVV10 in VASP. The learned potential PET-MAD ranked its faces and endings, and with D3 chose the arrangement, and but for magnetic metals and some other magnets set the film's thinning and inner displacements and each slab's far face, which DFT holds as they are. r²SCAN+rVV10 in our DFT code (PAW, 480 eV, dipole correction) relaxed up to 6 Å on each side of the interface, and the same atoms of each slab alone, for up to three pairs of endings. The values are those of the pair with the highest work of separation less the cost of its two cuts, which is the potential's less what the bare slabs gain in DFT. Band edges are those of the unstrained bulk crystals in HSE06, plus any spin–orbit shift from r²SCAN in VASP, lined up by the atoms' potentials in each slab's middle, and followed to the interface along any field there.", "check_against_measurements": {"summary": "The valence offsets were compared with published measurements on 103 pairs, whatever face was measured, and the conduction offsets on 40, many of them derived from measured gaps. They were 0.91 and 0.93 eV off (root mean square). Half of the valence offsets were within 0.38 eV, but 19 missed by over 1 eV, and the worst by 3.9 eV. Sorted afterwards, those with a face that is said to be made neutral by a partly filled plane, or with a warning of a field, did no better than predicting no change, and those with a gap of over 6 eV were about 1.2 eV off. The work and the dipole are unchecked. About a fifth of the library was added after this comparison: most of its magnets, ordered alloys and semimetals, every crystal of over 24 atoms, and those with Pr, Nd or a noble gas.", "properties": {"valence offset": {"bar": "missed, with a mean error in a change of 0.92 eV, against a bar of 0.35 and 1.76 for predicting no change", "least_change_taken_as_resolved": "0.95 eV"}, "conduction offset": {"bar": "missed, with a mean error in a change of 0.70 eV, against a bar of 0.35 and 1.42 for predicting no change", "least_change_taken_as_resolved": "0.95 eV"}}}, "warnings": ["Under this face, CdZnTe₂'s ordered cell has planes with unlike shares of Cd and Zn, where a random alloy's are alike. So its bare levels and the values belong to this ordering and ending, and needn't be the alloy's.", "CdZnTe₂ is a small ordered cell, which stands for a crystal whose mixed atoms are usually disordered. Its gap and band edges may differ from a random one's by a few tenths of an eV.", "Only those faces of In₄Te₃ that have small cells were tried, so it may have one of lower energy.", "Nothing tests how far the two crystals would react in time, or whether this interface could be grown. Other faces, endings or oxygen contents can give very different values."], "substrate": {"formula": "CdZnTe2", "space_group": "P-4m2", "lattice_lengths_A": [4.431, 4.431, 6.381], "face": "(100)", "cells_in_the_ending": 1, "outer_planes_before_relaxing": "CdTe, ZnTe at 2.2 Å", "on_the_relaxed_bare_face": "each element's outermost atom lies at a depth of 0.0 Å for Te, 0.7 Å for Cd and 2.3 Å for Zn", "hse06_gap_eV": 1.53, "r2scan_rvv10_gap_without_spin_orbit_coupling_eV": 1.36, "spin_orbit_coupling_included": true, "bare_ionisation_energy_eV": 5.32, "bare_electron_affinity_eV": 3.79}, "film": {"formula": "In4Te3", "space_group": "Pnnm", "lattice_lengths_A": [12.834, 15.778, 4.45], "face": "(010)", "cells_in_the_ending": 1, "outer_planes_before_relaxing": "InTe, In at 1.8 Å, Te at 2.7 Å", "on_the_relaxed_bare_face": "each element's outermost atom lies at a depth of 0.0 Å for Te and 0.3 Å for In", "note": "The lattice lengths are the unstrained crystal's, and the bare levels the strained film's.", "hse06_gap_eV": 0.47, "r2scan_rvv10_gap_without_spin_orbit_coupling_eV": 0.36, "spin_orbit_coupling_included": true, "bare_ionisation_energy_eV": 4.55, "bare_electron_affinity_eV": 4.09}, "fit": "1 cell of In₄Te₃(010) on 2 of CdZnTe₂(100), with [001] along [010], in 56.5 Å² and 82 atoms; the film is strained by −0.4% and −0.6% in the plane and +0.7% along its normal", "values": {"valence_offset_eV": 0.44, "conduction_offset_eV": -0.62, "work_of_separation_J_per_m2": 0.31, "shortest_distance_across_A": 2.96, "interface_dipole_eV": -0.33, "alignment": "straddling (type I), with the lower conduction edge in In₄Te₃ and the higher valence edge in In₄Te₃"}, "standard_errors": {"valence_offset_eV": 0.01, "conduction_offset_eV": 0.01, "interface_dipole_eV": 0.06, "shortest_distance_across_A": 0.09}, "definitions": {"valence_offset_eV": "The film's valence edge less the substrate's.", "conduction_offset_eV": "The film's conduction edge less the substrate's.", "work_of_separation_J_per_m2": "The energy to part the interface into two relaxed slabs, with the film still strained.", "shortest_distance_across_A": "The shortest distance between an atom of the substrate and one of the film.", "interface_dipole_eV": "How far joining raises the film's levels against the substrate's, from where a common vacuum level puts them.", "standard_errors": "Rough allowances for tied endings, a field in a slab, charge in r²SCAN's bands or a semimetal's gap on the k-mesh. They aren't statistical, and leave out the method's own error."}, "search": ["the learned potential PET-MAD, with D3's dispersion, relaxed 32 placings of 2 pairs of endings, and has a work of separation of 0.33 J/m² for this one", "CdZnTe₂ ends, before relaxing and in one cell of its face, in CdTe, ZnTe at 2.2 Å", "In₄Te₃ ends, before relaxing and in one cell of its face, in InTe, In at 1.8 Å, Te at 2.7 Å", "CdZnTe₂'s indices are on its ordered cell's axes, and its (100) is the (110) face of its parent zincblende"], "other_endings": ["in the same DFT with CdZnTe₂ ending in ZnTe, CdTe at 2.2 Å, which ranks 0.00 J/m² behind: valence offset +0.42 eV, conduction offset −0.65 eV, dipole −0.45 eV and work of separation 0.31 J/m², with a bare ionisation energy of 5.42 eV for CdZnTe₂ and Te–Zn nearest across (its joined cell's furthest atom, of In, moved 0.85 Å)", "another pair of endings ties with the first, in this ranking or in the potential's alone, so its values could have come first"], "bonding": "shortest distance across 2.96 Å (Te–Cd, the film's atom first); contacts within 1.17 times their covalent radii and 0.7 Å of both atoms' shortest: Te–Cd 1.8 per nm² at 2.96 Å", "structure": {"cell_A": [[4.431, 0.0, 0.0], [0.0, 12.761, 0.0], [0.0, 0.0, 64.0]], "symbols": "Zn Te Cd Te Zn Te Cd Te Zn Te Cd Te Zn Te Cd Te Zn Te Cd Te Zn Te Cd Te Zn Te Cd Te Zn Te Cd Te Zn Te Cd Te Zn Te Cd Te Te In In Te In In Te Te In In Te Te In In In In Te Te In In Te Te In In Te Te In In In In Te Te In In Te Te In In Te In In Te", "substrate_atoms": 40, "positions_from_the_learned_potential_A": [[2.21, 2.78, 8.54], [4.43, 1.64, 7.75], [0.0, 0.09, 10.09], [2.21, 4.72, 10.26], [2.22, 3.19, 12.42], [0.0, 1.73, 12.42], [0.0, 0.0, 14.63], [2.22, 4.65, 14.63], [2.22, 3.19, 16.85], [0.0, 1.73, 16.85], [0.0, 0.0, 19.06], [2.22, 4.65, 19.06], [2.22, 3.19, 21.28], [0.0, 1.73, 21.28], [0.01, 12.75, 23.47], [2.22, 4.66, 23.49], [2.22, 3.32, 25.79], [0.0, 1.81, 25.63], [4.43, 12.42, 27.26], [2.22, 4.43, 28.12], [2.21, 9.16, 8.54], [4.43, 8.03, 7.75], [0.0, 6.47, 10.09], [2.21, 11.1, 10.26], [2.22, 9.57, 12.42], [0.0, 8.11, 12.42], [0.0, 6.38, 14.63], [2.22, 11.03, 14.63], [2.22, 9.57, 16.85], [0.0, 8.11, 16.85], [0.0, 6.38, 19.06], [2.22, 11.03, 19.06], [2.22, 9.57, 21.28], [0.0, 8.11, 21.28], [0.01, 6.37, 23.48], [2.22, 11.01, 23.52], [2.22, 9.45, 25.67], [0.0, 8.01, 25.76], [0.01, 6.07, 27.83], [2.21, 10.87, 27.93], [2.21, 1.22, 56.25], [2.21, 4.33, 55.84], [4.43, 1.17, 54.48], [0.0, 3.94, 53.48], [0.0, 12.52, 52.08], [2.22, 3.88, 51.51], [0.01, 7.56, 51.69], [2.22, 1.15, 50.7], [4.43, 10.14, 50.55], [2.22, 6.37, 50.21], [2.22, 10.39, 48.68], [0.0, 3.95, 48.36], [0.0, 0.81, 48.28], [2.22, 7.64, 47.74], [2.22, 4.03, 46.57], [4.43, 10.84, 46.02], [0.0, 7.71, 45.94], [2.22, 1.28, 45.62], [2.22, 5.52, 44.21], [0.0, 1.44, 43.75], [2.22, 10.5, 43.57], [0.0, 4.12, 42.77], [2.22, 7.82, 42.6], [0.0, 11.91, 42.13], [0.0, 7.66, 40.73], [2.21, 1.33, 40.41], [2.22, 4.47, 40.32], [0.0, 10.41, 39.79], [4.43, 1.26, 38.61], [2.22, 7.2, 38.06], [2.22, 10.33, 37.98], [4.43, 4.01, 37.67], [0.01, 12.73, 36.14], [2.21, 3.76, 35.8], [0.0, 7.54, 35.62], [2.22, 1.19, 34.67], [4.43, 10.28, 34.81], [2.22, 6.14, 34.27], [2.21, 10.34, 32.9], [2.21, 7.61, 31.89], [4.43, 11.04, 30.55], [0.0, 7.92, 30.14]], "relaxed_positions_A": [[2.21, 2.78, 8.54], [4.43, 1.64, 7.75], [0.0, 0.09, 10.09], [2.21, 4.72, 10.26], [2.22, 3.19, 12.42], [0.0, 1.73, 12.42], [0.0, 0.0, 14.63], [2.22, 4.65, 14.63], [2.22, 3.19, 16.85], [0.0, 1.73, 16.85], [0.0, 0.0, 19.06], [2.22, 4.65, 19.06], [2.22, 3.19, 21.28], [0.0, 1.73, 21.28], [0.01, 12.75, 23.48], [2.22, 4.65, 23.49], [2.22, 3.32, 25.81], [0.0, 1.81, 25.64], [4.43, 12.41, 27.27], [2.22, 4.45, 28.13], [2.21, 9.16, 8.54], [4.43, 8.03, 7.75], [0.0, 6.47, 10.09], [2.21, 11.1, 10.26], [2.22, 9.57, 12.42], [0.0, 8.11, 12.42], [0.0, 6.38, 14.63], [2.22, 11.03, 14.63], [2.22, 9.57, 16.85], [0.0, 8.11, 16.85], [0.0, 6.38, 19.06], [2.22, 11.03, 19.06], [2.22, 9.57, 21.28], [0.0, 8.11, 21.28], [0.0, 6.37, 23.49], [2.22, 11.01, 23.51], [2.22, 9.45, 25.68], [0.0, 8.01, 25.76], [0.01, 6.09, 27.85], [2.22, 10.88, 27.93], [2.22, 1.19, 56.26], [2.22, 4.29, 55.85], [4.43, 1.13, 54.49], [0.0, 3.9, 53.49], [0.0, 12.49, 52.08], [2.22, 3.85, 51.52], [0.01, 7.53, 51.69], [2.22, 1.11, 50.71], [4.43, 10.11, 50.56], [2.23, 6.33, 50.22], [2.22, 10.36, 48.69], [0.01, 3.91, 48.37], [0.0, 0.78, 48.29], [2.22, 7.61, 47.74], [2.22, 3.99, 46.57], [4.43, 10.81, 46.03], [0.0, 7.68, 45.95], [2.22, 1.24, 45.63], [2.22, 5.48, 44.22], [0.0, 1.41, 43.75], [2.22, 10.46, 43.58], [0.0, 4.08, 42.78], [2.22, 7.79, 42.61], [0.0, 11.88, 42.14], [0.0, 7.62, 40.73], [2.21, 1.29, 40.41], [2.22, 4.43, 40.32], [0.0, 10.37, 39.79], [4.43, 1.23, 38.61], [2.22, 7.16, 38.06], [2.22, 10.3, 37.99], [4.43, 3.98, 37.68], [0.0, 12.74, 36.12], [2.22, 3.75, 35.81], [0.0, 7.53, 35.61], [2.22, 1.2, 34.65], [4.43, 10.26, 34.83], [2.22, 6.11, 34.26], [2.22, 10.32, 32.92], [2.22, 7.6, 31.89], [4.43, 11.12, 30.58], [0.0, 7.98, 30.14]], "largest_force_eV_per_A": 0.027}, "run_times": ["structure search with the learned potential PET-MAD and D3 (82 atoms): 234 s on 16 vCPUs (AMD EPYC).", "r²SCAN+rVV10 potentials and edges of a bulk crystal in our DFT code, 2 runs (4 to 28 atoms): 5 to 22 s each on 16 vCPUs (AMD EPYC, Intel Xeon).", "HSE06 band edges of a bulk crystal in our DFT code (4 atoms): 8 s on 16 vCPUs (AMD EPYC).", "HSE06 band edges of a bulk crystal in our DFT code (28 atoms): 15 s on 60 vCPUs (AMD EPYC).", "r²SCAN+rVV10 relaxation of a slab in our DFT code, 5 runs (40 to 82 atoms): 47 to 326 s each on 16 vCPUs (Intel Xeon).", "r²SCAN+rVV10 single point of a slab in our DFT code, 5 runs (40 to 82 atoms): 42 to 239 s each on 16 vCPUs (AMD EPYC, Intel Xeon)."]}